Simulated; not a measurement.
{"property": "how strain changes a point defect's energies", "host": "wurtzite ZnO", "formula": "ZnO", "defect": "Si on a site of Zn paired with a vacancy of Zn", "symbol": "Si_Zn–v_Zn", "method": "Plane-wave PAW DFT, in a supercell of 300 sites with one k-point at Γ, Gaussian smearing of 0.01 eV and no symmetry, at 0 K and without vibrations, dispersion or spin–orbit coupling. Each charge starts from its own lowest site, structure and spin, which a search of many sites, rebonded shapes and random moves had found in r²SCAN and HSE06, without strain and with an older build. HSE06 relaxed the atoms to 0.005 eV/Å without strain, and to 0.01 at each strain of the series. DD-r²SCAN, r²SCAN and HSEsol each moved the atoms again, without strain. Each method has its own lattice and elastic constants, and its cutoff's middle is 510 eV in HSE06, 570 eV in DD-r²SCAN, 570 eV in r²SCAN and 570 eV in HSEsol. DD-r²SCAN is a dielectric-dependent global hybrid on r²SCAN, whose 23.1% of exact exchange is the inverse of r²SCAN's optical permittivity. Each relaxed cell was searched for lower electronic states, with an open shell's net spin held. A strained one starts from the unstrained structure and magnetic order, so another form may come lower under strain. Dipoles come from the stress less the perfect supercell's, averaged over the defect's own symmetry. Charged formation energies have Kumagai and Oba's correction, with r²SCAN's static permittivity and its slope in the strain. Their dipoles take the band edge's own slope, in place of the program's estimated offset.", "known_error": "Against measurements, and as a share of their mean size, HSE06 missed the volumes of 12 dopants in Si, Ge, GaAs and diamond by 20% on average, the pressure shifts of 16 levels in Si, Ge, GaAs and InP by 19%, and the traceless dipoles of 6 defects in Si and diamond by 26%, with every clear sign right. Most of those levels' shifts are largely the band's own. No other host was checked, and so no oxide or nitride.", "definitions": "Strain and stress are positive in tension. The conventional cell's a lies along x and its b in the plane of x and y, and tensors are listed as xx, yy, zz, yz, xz and xy. The elastic dipole is minus the formation energy's slope in the strain, with the atoms' chemical potentials fixed. The relaxation volume is that energy's slope in the pressure, where 1 Å³ is 6.24 meV/GPa. It's the crystal's change of volume at a fixed number of sites. An atom's listed neighbours are only its nearest, and may leave out bonds that are over about a tenth longer. So these volumes and the series leave out the new site that a vacancy's atom may take elsewhere, which its formation volume and enthalpy would include. A charged defect's values depend on where its electrons go, and have the Fermi level tied to the valence band's top unless they name the conduction band. Where a strain splits either edge, dipoles and slopes take its mean, while the series takes the highest valence state and the lowest conduction one. Under biaxial strain the crystal is a film on the named plane with a free face, and under uniaxial stress a bar along the named direction with free sides, both by linear elasticity. Slopes are for the printed orientation under each equivalent plane or direction. The series takes at each sign the one that lowers the energy most, as if the defect could turn. Each charge is oriented and turned by itself, so the difference of two charges' printed slopes needn't be a level's. The values hold only for the printed form and its copies under the host's symmetry. Any form on an unlike site or along an unlike bond (basal instead of along c, or the reverse) wasn't strained, though it can lie close in energy and have slopes of the other sign.", "notes": ["r²SCAN has no value for the charge +2, since its spin was shared out differently.", "r²SCAN has no value for the charge +1, since its spin was shared out differently."], "host_crystal": {"space_group": "P6_3mc", "a_b_c_Å": {"HSE06": [3.249, 3.249, 5.221], "DD-r²SCAN": [3.226, 3.226, 5.176], "r²SCAN": [3.236, 3.236, 5.211], "HSEsol": [3.215, 3.215, 5.167]}, "volume_per_atom_Å3": {"HSE06": 11.94, "DD-r²SCAN": 11.66, "r²SCAN": 11.81, "HSEsol": 11.57}, "bulk_modulus_GPa": {"HSE06": 145, "DD-r²SCAN": 158, "r²SCAN": 150, "HSEsol": 158}, "elastic_constants_in_HSE06_GPa": {"C11": 213, "C12": 121, "C13": 105, "C33": 219, "C44": 43, "C66": 46}, "band_gap_eV": {"HSE06": 2.52, "DD-r²SCAN": 3.41, "r²SCAN": 1.26, "HSEsol": 2.48}, "gap_under_pressure_meV_per_GPa": {"HSE06": 16.1, "DD-r²SCAN": 15.4, "r²SCAN": 10.3, "HSEsol": 14.6}, "dipole_to_add_per_unit_charge_for_the_conduction_band_in_HSE06_eV": [1.6, 1.6, 3.6, 0.0, 0.0, 0.0]}, "states": [{"charge": 2, "net_spin_μB": 2, "structure_in_HSE06": {"point_group_within_0.04_Å": "m", "in_words": "One Si has 4 O at 1.63 to 1.68 Å, and lies on a site of Zn, which in the perfect crystal has 4 neighbours at a mean 1.98 Å. A site of Zn, which in the perfect crystal has 4 neighbours at a mean 1.98 Å, is empty, with 1 O at 1.98 Å and 3 O at 2.26 to 2.33 Å from its middle. The host's other largest moves are O by 0.43 Å, O by 0.34 Å and O by 0.34 Å. The largest moments, in μB, are 0.82 on O and 0.82 on O.", "nearest_atoms_Å": ["Si 0.00 -0.94 1.35", "O 0.00 0.65 0.96", "O -1.36 -1.72 0.79", "O 1.36 -1.72 0.79", "O 0.00 -1.01 3.02", "O 0.00 -0.94 -1.99", "O 1.85 2.01 -2.07", "O -1.85 2.01 -2.07"]}, "Bader_charges_and_volumes_in_HSE06": "Si +3.28 e and 3.0 Å³; the perfect host's O -1.31 e and 13.4 Å³; the perfect host's Zn +1.31 e and 10.4 Å³", "elastic_dipole_eV": {"HSE06": [3.8, 2.6, 5.1, -1.4, 0.0, 0.0], "DD-r²SCAN": [3.8, 2.6, 5.2, -1.4, 0.0, 0.0], "HSEsol": [2.9, 1.5, 4.1, -1.3, 0.0, 0.0]}, "relaxation_volume_Å3": {"HSE06": 4.3, "DD-r²SCAN": 4.0, "HSEsol": 2.9}, "relaxation_volume_with_the_Fermi_level_at_the_conduction_band_Å3": {"HSE06": 9.5, "DD-r²SCAN": 8.9, "HSEsol": 7.6}, "slopes_of_the_formation_energy": {"meV_per_%_of_biaxial_strain": {"(0 0 1)": {"HSE06": -16, "DD-r²SCAN": -10, "HSEsol": -3}}, "meV_per_%_of_strain_under_uniaxial_stress": {"[1 0 0]": {"HSE06": -13, "DD-r²SCAN": -12, "HSEsol": -11}, "[1 1 0], [0 1 0]": {"HSE06": 0, "DD-r²SCAN": 2, "HSEsol": 4}}}}, {"charge": 1, "net_spin_μB": 1, "structure_in_HSE06": {"point_group_within_0.04_Å": "1", "in_words": "One Si has 4 O at 1.62 to 1.68 Å, and lies on a site of Zn, which in the perfect crystal has 4 neighbours at a mean 1.98 Å. A site of Zn, which in the perfect crystal has 4 neighbours at a mean 1.98 Å, is empty, with 4 O at 2.09 to 2.35 Å from its middle. The host's other largest moves are O by 0.45 Å, O by 0.35 Å, O by 0.33 Å and O by 0.30 Å. The largest moments, in μB, are 0.83 on O.", "nearest_atoms_Å": ["Si -1.65 0.02 -0.01", "O -0.43 0.89 -0.60", "O -1.64 -1.56 -0.54", "O -1.64 0.00 1.66", "O -3.07 0.76 -0.51", "O 1.69 -1.99 -0.69", "O 1.67 -0.01 2.16", "O 3.53 1.05 -0.72"]}, "Bader_charges_and_volumes_in_HSE06": "Si +3.28 e and 3.0 Å³", "elastic_dipole_eV": {"HSE06": [3.0, -0.4, -1.1, 0.2, 0.4, -0.8], "DD-r²SCAN": [2.6, -0.9, -1.6, 0.1, 0.4, -0.7], "HSEsol": [2.3, -1.1, -1.9, 0.1, 0.4, -0.8]}, "relaxation_volume_Å3": {"HSE06": 0.5, "DD-r²SCAN": 0.0, "HSEsol": -0.3}, "relaxation_volume_with_the_Fermi_level_at_the_conduction_band_Å3": {"HSE06": 3.1, "DD-r²SCAN": 2.5, "HSEsol": 2.1}, "slopes_of_the_formation_energy": {"meV_per_%_of_biaxial_strain": {"(0 0 1)": {"HSE06": -37, "DD-r²SCAN": -33, "HSEsol": -30}}, "meV_per_%_of_strain_under_uniaxial_stress": {"[1 0 0]": {"HSE06": -35, "DD-r²SCAN": -34, "HSEsol": -33}, "[1 1 0]": {"HSE06": 11, "DD-r²SCAN": 13, "HSEsol": 14}, "[0 1 0]": {"HSE06": -8, "DD-r²SCAN": -6, "HSEsol": -5}}}}, {"charge": 0, "net_spin_μB": 0, "structure_in_HSE06": {"point_group_within_0.1_Å": "1", "in_words": "One Si has 4 O at 1.62 to 1.68 Å, and lies on a site of Zn, which in the perfect crystal has 4 neighbours at a mean 1.98 Å. A site of Zn, which in the perfect crystal has 4 neighbours at a mean 1.98 Å, is empty, with 4 O at 2.15 to 2.35 Å from its middle. The host's other largest moves are O by 0.46 Å, O by 0.35 Å and O by 0.33 Å.", "nearest_atoms_Å": ["Si -1.65 0.02 -0.01", "O -0.43 0.89 -0.60", "O -1.64 -1.56 -0.53", "O -1.64 0.00 1.66", "O -3.07 0.76 -0.51", "O 1.67 -2.05 -0.69", "O 3.45 1.02 -0.69", "O 1.65 -0.03 2.26"]}, "Bader_charges_and_volumes_in_HSE06": "Si +3.28 e and 3.0 Å³", "elastic_dipole_eV": {"HSE06": [0.0, -2.6, -3.4, 0.0, 0.2, -0.5], "DD-r²SCAN": [-1.0, -3.3, -4.3, 0.0, 0.2, -0.5], "r²SCAN": [-1.6, -3.7, -4.5, 0.0, 0.2, -0.5], "HSEsol": [-0.7, -3.1, -4.0, 0.0, 0.2, -0.5]}, "relaxation_volume_Å3": {"HSE06": -2.3, "DD-r²SCAN": -3.0, "r²SCAN": -3.5, "HSEsol": -2.7}, "slopes_of_the_formation_energy": {"meV_per_%_of_biaxial_strain": {"(0 0 1)": {"HSE06": -6, "DD-r²SCAN": -1, "r²SCAN": 7, "HSEsol": -2}}, "meV_per_%_of_strain_under_uniaxial_stress": {"[1 0 0]": {"HSE06": -20, "DD-r²SCAN": -18, "r²SCAN": -14, "HSEsol": -18}, "[1 1 0]": {"HSE06": 14, "DD-r²SCAN": 15, "r²SCAN": 16, "HSEsol": 14}, "[0 1 0]": {"HSE06": 1, "DD-r²SCAN": 2, "r²SCAN": 3, "HSEsol": 1}}}}], "levels": [{"transition": "(+2/+1)", "notes": ["These charges' lowest forms are different centres, on unlike sites, along unlike axes or with their parts exchanged. So this level and its shifts hold only if the defect can move from one to the other.", "In HSEsol it lies outside the gap."], "above_the_valence_band_eV": {"HSE06": 0.09, "DD-r²SCAN": 0.53, "HSEsol": -0.03}, "growth_of_its_distance_from_the_valence_band_meV_per_GPa": {"HSE06": -24, "DD-r²SCAN": -25, "HSEsol": -20}, "growth_of_its_distance_from_the_conduction_band_meV_per_GPa": {"HSE06": 40, "DD-r²SCAN": 40, "HSEsol": 34}}, {"transition": "(+1/0)", "above_the_valence_band_eV": {"HSE06": 0.57, "DD-r²SCAN": 1.04, "HSEsol": 0.45}, "growth_of_its_distance_from_the_valence_band_meV_per_GPa": {"HSE06": -17, "DD-r²SCAN": -18, "HSEsol": -15}, "growth_of_its_distance_from_the_conduction_band_meV_per_GPa": {"HSE06": 33, "DD-r²SCAN": 34, "HSEsol": 30}}], "agreement_of_the_methods": "Each of the defect's volumes and slopes has 3 to 4 methods. Of the 15 that aren't close to zero, they agree on every sign, and their range is a median 19% of the largest size. They agree on the order of the charges' volumes.", "series_in_HSE06": {"hydrostatic_pressure": {"volume_change_%": [-1.5, 0.0, 1.5], "pressure_GPa": [2.25, 0.0, -2.1], "band_gap_eV": [2.559, 2.524, 2.489], "charge_+2": {"change_in_formation_energy_meV": [44, 0, -66], "the_same_at_the_conduction_band_meV": [114, 0, -137], "mean_distance_from_Si_to_its_4_nearest_O_Å": [1.654, 1.657, 1.661], "mean_distance_from_an_empty_site_of_Zn_to_its_neighbours_Å": [2.165, 2.208, 2.25]}, "charge_+1": {"change_in_formation_energy_meV": [-5, 0, -17], "the_same_at_the_conduction_band_meV": [30, 0, -52], "mean_distance_from_Si_to_its_4_nearest_O_Å": [1.652, 1.656, 1.66], "mean_distance_from_an_empty_site_of_Zn_to_its_neighbours_Å": [2.174, 2.219, 2.26]}, "charge_0": {"change_in_formation_energy_meV": [-42, 0, 20], "mean_distance_from_Si_to_its_4_nearest_O_Å": [1.652, 1.656, 1.659], "mean_distance_from_an_empty_site_of_Zn_to_its_neighbours_Å": [2.193, 2.237, 2.279]}, "(+2/+1)_between_different_centres_above_the_valence_band_eV": [0.037, 0.086, 0.135], "(+1/0)_above_the_valence_band_eV": [0.531, 0.568, 0.605]}, "biaxial_strain_on_(0 0 1)": {"strain_%": [-2.0, -1.0, 0.0, 1.0, 2.0], "stress_GPa": [-4.88, -2.39, 0.0, 2.27, 4.43], "volume_change_per_unit_strain": 1.04, "band_gap_eV": [2.508, 2.519, 2.524, 2.523, 2.516], "rise_of_the_valence_top_beyond_its_mean_slope_meV": [2, 1, 0, 1, 3], "charge_+2": {"change_in_formation_energy_meV": [-18, 3, 0, -29, -80], "the_same_at_the_conduction_band_meV": [-50, -7, 0, -31, -96], "mean_distance_from_Si_to_its_4_nearest_O_Å": [1.65, 1.654, 1.657, 1.661, 1.664], "mean_distance_from_an_empty_site_of_Zn_to_its_neighbours_Å": [2.144, 2.176, 2.208, 2.24, 2.271]}, "charge_+1": {"change_in_formation_energy_meV": [27, 26, 0, -50, -124], "the_same_at_the_conduction_band_meV": [11, 21, 0, -51, -132], "mean_distance_from_Si_to_its_4_nearest_O_Å": [1.651, 1.654, 1.656, 1.658, 1.66], "mean_distance_from_an_empty_site_of_Zn_to_its_neighbours_Å": [2.146, 2.182, 2.219, 2.256, 2.295]}, "charge_0": {"change_in_formation_energy_meV": [-36, -6, 0, -19, -66], "mean_distance_from_Si_to_its_4_nearest_O_Å": [1.651, 1.653, 1.656, 1.658, 1.66], "mean_distance_from_an_empty_site_of_Zn_to_its_neighbours_Å": [2.164, 2.2, 2.237, 2.275, 2.317]}, "(+2/+1)_between_different_centres_above_the_valence_band_eV": [0.13, 0.108, 0.086, 0.064, 0.041], "(+1/0)_above_the_valence_band_eV": [0.505, 0.536, 0.568, 0.599, 0.627]}, "uniaxial_stress_along_[1 0 0]_unless_another_is_named": {"strain_%": [-1.0, 0.0, 1.0], "stress_GPa": [-1.33, 0.0, 1.3], "volume_change_per_unit_strain": 0.29, "band_gap_eV": [2.506, 2.524, 2.507], "rise_of_the_valence_top_beyond_its_mean_slope_meV": [17, 0, 16], "charge_+2": {"direction": ["[1 1 0]", null, "[1 0 0]"], "change_in_formation_energy_meV": [32, 0, 18], "the_same_at_the_conduction_band_meV": [-5, 0, -16], "mean_distance_from_Si_to_its_4_nearest_O_Å": [1.656, 1.657, 1.658], "mean_distance_from_an_empty_site_of_Zn_to_its_neighbours_Å": [2.199, 2.208, 2.218]}, "charge_+1": {"direction": ["[1 1 0]", null, "[1 0 0]"], "change_in_formation_energy_meV": [3, 0, -21], "the_same_at_the_conduction_band_meV": [-15, 0, -38], "mean_distance_from_Si_to_its_4_nearest_O_Å": [1.655, 1.656, 1.656], "mean_distance_from_an_empty_site_of_Zn_to_its_neighbours_Å": [2.208, 2.219, 2.232]}, "charge_0": {"direction": ["[1 1 0]", null, "[1 0 0]"], "change_in_formation_energy_meV": [-16, 0, -22], "mean_distance_from_Si_to_its_4_nearest_O_Å": [1.655, 1.656, 1.656], "mean_distance_from_an_empty_site_of_Zn_to_its_neighbours_Å": [2.228, 2.237, 2.251]}, "(+2/+1)_between_different_centres_above_the_valence_band_eV": [0.058, 0.086, 0.047], "(+1/0)_above_the_valence_band_eV": [0.549, 0.568, 0.567]}}, "run_times": ["HSE06 relaxation and search for lower states of the perfect supercell, in the DFT code (300 atoms): 42 s on one H200.", "HSE06 relaxation and search for lower states, in the DFT code, 3 runs (299 atoms): 52 to 73 s each on one H100.", "HSE06 relaxations and searches for lower states under strain of the perfect supercell, in the DFT code, 4 runs (300 atoms): 83 to 149 s each on one H200.", "HSE06 relaxations and searches for lower states under strain, in the DFT code, 3 runs (299 atoms): 343 to 422 s each on one H100.", "DD-r²SCAN relaxation and search for lower states of the perfect supercell, in the DFT code (300 atoms): 66 s on one H200.", "DD-r²SCAN relaxation and search for lower states, in the DFT code, 3 runs (299 atoms): 70 to 98 s each on one H100.", "r²SCAN relaxation and search for lower states of the perfect supercell, in the DFT code (300 atoms): 86 s on 32 vCPUs (AMD EPYC).", "r²SCAN relaxation and search for lower states, in the DFT code, 3 runs (299 atoms): 126 to 369 s each on 32 vCPUs (AMD EPYC, Intel Xeon).", "HSEsol relaxation and search for lower states of the perfect supercell, in the DFT code (300 atoms): 69 s on one H100.", "HSEsol relaxation and search for lower states, in the DFT code, 3 runs (299 atoms): 77 to 85 s each on one H100."]}